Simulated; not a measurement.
{"subject": "Diffusion of Mo along the (21-31) twin boundary of Ru (hcp)", "series": ["Solutes and the host's own atoms diffusing along the (21-31) twin boundary of Ru (hcp), in which the moving element changes", "Diffusion of Mo along grain boundaries of Ru (hcp), in which the boundary changes", "Diffusion of Mo along the (21-31) twin boundary of metals, in which the host changes"], "method": "Plane-wave PAW r²SCAN, at a cutoff of 450 eV, with no spin–orbit coupling, zero-point energy, tunnelling or entropy. The periodic cell has 168 sites and one defect, 8.9 Å from its images. Its size is fixed, as are the atoms at its second boundary, 12.4 Å away. The perfect crystal's cell has 96 sites, and meshes that are about as dense. A learned potential proposed the defect's forms and the hops between them, some of several atoms at once, within about 4.5 Å of the boundary. An optimiser of ours then relaxed on r²SCAN's forces the forms that might be lowest, and the forms and saddles of the lowest routes, aiming at 0.03 eV/Å, on 4 k-points and with a Gaussian smearing of 0.25 eV. Those runs had no spin. It passed by those of the host's hops that the potential, corrected by the case's DFT results, put about 0.3 eV or more under their route's top. Hops in which atoms pass from site to site in a ring round the cell were left out. Each relaxed hop was traced from end to end, in steps that move no atom by more than about 1 Å, so a short one may have no points but its ends and its top. No frequencies were calculated. Each energy is a single point on 25 k-points, with a search for lower electronic states, extrapolated from a smearing of 0.15 eV. There the program solves a few k-points and interpolates to the rest, and the search's trials take a coarser mesh. The other methods are such single points on r²SCAN's deciding structures, on 25 k-points, scaled to their own volume of Ru: PBEsol (360 eV, lengths × 0.9954) and RPBE (360 eV, lengths × 1.0116). Lengths, charges and moments are r²SCAN's. A route is a chain of hops that carries Mo on without end, at least partly along the named direction, and its migration barrier is its highest point over that defect's lowest form. A guest and its vacancy or extra atom travel together, within about half the cell's width, so routes on which they part are left out. Each activation energy counts from the lowest state in its own cell, so where the boundary binds the mover it can have a higher one than the crystal and still carry more. An activation energy adds the cost of forming that defect from the lowest state of Mo in the same cell, with the host's atoms taken from or given to the perfect crystal.", "known_errors": "In random cases without a gap, a second search, twice as hard and on another potential, changed the easiest direction's value by 0.03 eV on average (2% of the mean value), and by over 0.1 eV in 4 of 32, and the other direction's by 0.02 eV on average (1% of the mean value), and by over 0.1 eV in 3 of 32. In tests, mostly of metals' grain boundaries, a new search in a cell of about twice the area changed the easiest direction's value by 0.15 eV on average (8% of the mean value), and by over 0.1 eV in 7 of 12, and the other direction's by 0.13 eV on average (6% of the mean value), and by over 0.1 eV in 3 of 11. One ordered boundary or interface at 0 K isn't a real one, which is more disordered and has many routes.", "lab_check": "This sort missed its lab check, of activation energies in metals. Differences between guests in one metal were off by 0.41 eV, or 148% of their measured size. Differences between metals' self-diffusion were off by 0.50 eV, or 54% of their measured size. Most guests' measurements are of the triple product, which includes segregation, and were compared with the route's top over the guest in the perfect crystal. The median of three of our higher-energy boundaries stood for a polycrystal. Each was taken in its easiest direction, though a real polycrystal needs the harder ones too.", "clean_boundary": {"method": "r²SCAN", "crystal": "hcp", "disorientation_deg": 31.92, "energy_J_m2": 1.965, "excess_volume_A": 0.3, "work_of_separation_J_m2": 5.08, "roomiest_hole_radius_A": 2.09, "roomiest_hole_radius_in_the_bulk_A": 1.89, "repeat_in_coincidence_cells": 1, "found_by": "A search of 1,665 trials on interatomic potentials, ranked by the learned PET-MAD, varied the grains' slide, the boundary's number of atoms and its repeat, at the crystal's composition. r²SCAN relaxed the lowest candidates, and this is the lowest of those that ended soundly, or the simplest that ties with it."}, "in_the_perfect_crystal": [{"defect": "Mo on a site", "searched": {"PET-MAD": {"starts": 5, "forms": 1}, "r²SCAN": {"forms": 1}}, "forms": [{"form": "A", "Mo": {"neighbours_A": {"Ru": [2.65, 2.65, 2.65, 2.65, 2.65, 2.65, 2.72, 2.72, 2.72, 2.72, 2.72, 2.72]}, "next_atom_beyond_those_A": 3.78, "Voronoi_volume_A3": 13.7, "from_the_nearest_Ru_site_A": 0.0, "Bader_charge_e": 0.85}, "over_the_lowest_form_eV": {"r²SCAN": 0.0}}], "lowest_form_over_the_lowest_state_of_Mo_here_eV": {"r²SCAN": 0.0, "PBEsol": 0.0, "RPBE": 0.0}}, {"defect": "Mo in place of Ru, with one Ru vacancy", "searched": {"PET-MAD": {"starts": 40, "forms": 15, "paths": 56}, "r²SCAN": {"forms": 11, "paths": 4, "further_tops_looked_at": 10}}, "forms": [{"form": "A", "Mo": {"neighbours_A": {"Ru": [2.64, 2.65, 2.65, 2.66, 2.67, 2.68, 2.69, 2.71, 2.71, 2.72, 2.73, 2.73]}, "next_atom_beyond_those_A": 3.76, "Voronoi_volume_A3": 13.7, "from_the_nearest_Ru_site_A": 0.03, "Bader_charge_e": 0.86}, "emptiest_Ru_site_before_it_was_emptied": {"neighbours_A": {"Ru": [2.64, 2.64, 2.64, 2.64, 2.64, 2.64, 2.7, 2.7, 2.7, 2.7, 2.7, 2.7]}, "next_atom_beyond_those_A": 3.78, "Voronoi_volume_A3": 13.5}, "nearest_atom_to_that_site_now_A": 2.59, "Mo_to_that_A": 5.02, "over_the_lowest_form_eV": {"r²SCAN": 0.0}}, {"form": "B", "Mo": {"neighbours_A": {"Ru": [2.65, 2.65, 2.65, 2.65, 2.65, 2.65, 2.72, 2.72, 2.72, 2.72, 2.74, 2.74]}, "next_atom_beyond_those_A": 3.77, "Voronoi_volume_A3": 13.7, "from_the_nearest_Ru_site_A": 0.0, "Bader_charge_e": 0.87}, "emptiest_Ru_site_before_it_was_emptied": {"neighbours_A": {"Ru": [2.64, 2.64, 2.64, 2.64, 2.64, 2.64, 2.7, 2.7, 2.7, 2.7, 2.7, 2.7]}, "next_atom_beyond_those_A": 3.78, "Voronoi_volume_A3": 13.5}, "nearest_atom_to_that_site_now_A": 2.61, "Mo_to_that_A": 5.41, "over_the_lowest_form_eV": {"r²SCAN": 0.0}}, {"form": "C", "Mo": {"neighbours_A": {"Ru": [2.62, 2.62, 2.63, 2.63, 2.68, 2.69, 2.69, 2.72, 2.72, 2.78, 2.78]}, "next_atom_beyond_those_A": 3.71, "Voronoi_volume_A3": 14.9, "from_the_nearest_Ru_site_A": 0.09, "Bader_charge_e": 0.83}, "emptiest_Ru_site_before_it_was_emptied": {"neighbours_A": {"Ru": [2.64, 2.64, 2.64, 2.64, 2.64, 2.64, 2.7, 2.7, 2.7, 2.7, 2.7, 2.7]}, "next_atom_beyond_those_A": 3.78, "Voronoi_volume_A3": 13.5}, "nearest_atom_to_that_site_now_A": 2.55, "Mo_to_that_A": 2.55, "over_the_lowest_form_eV": {"r²SCAN": 0.02}}, {"form": "D", "Mo": {"neighbours_A": {"Ru": [2.65, 2.65, 2.65, 2.65, 2.65, 2.65, 2.71, 2.72, 2.72, 2.72, 2.72, 2.76]}, "next_atom_beyond_those_A": 3.77, "Voronoi_volume_A3": 13.7, "from_the_nearest_Ru_site_A": 0.01, "Bader_charge_e": 0.85}, "emptiest_Ru_site_before_it_was_emptied": {"neighbours_A": {"Ru": [2.64, 2.64, 2.64, 2.64, 2.64, 2.64, 2.7, 2.7, 2.7, 2.7, 2.7, 2.7]}, "next_atom_beyond_those_A": 3.78, "Voronoi_volume_A3": 13.5}, "nearest_atom_to_that_site_now_A": 2.6, "Mo_to_that_A": 4.65, "over_the_lowest_form_eV": {"r²SCAN": 0.07}}, {"form": "E", "Mo": {"neighbours_A": {"Ru": [2.65, 2.65, 2.65, 2.65, 2.65, 2.65, 2.72, 2.72, 2.72, 2.72, 2.73, 2.73]}, "next_atom_beyond_those_A": 3.78, "Voronoi_volume_A3": 13.7, "from_the_nearest_Ru_site_A": 0.0, "Bader_charge_e": 0.85}, "emptiest_Ru_site_before_it_was_emptied": {"neighbours_A": {"Ru": [2.64, 2.64, 2.64, 2.64, 2.64, 2.64, 2.7, 2.7, 2.7, 2.7, 2.7, 2.7]}, "next_atom_beyond_those_A": 3.78, "Voronoi_volume_A3": 13.5}, "nearest_atom_to_that_site_now_A": 2.61, "Mo_to_that_A": 6.02, "over_the_lowest_form_eV": {"r²SCAN": 0.08}}], "lowest_form_over_the_lowest_state_of_Mo_here_eV": {"r²SCAN": 2.81, "PBEsol": 3.04, "RPBE": 2.65}, "main_hops": [{"hop": 1, "between_forms": ["C", "C"], "atoms_that_move_A": [["Mo", 2.46]], "Mo_at_the_top": {"neighbours_A": {"Ru": [2.44, 2.45, 2.45, 2.45]}, "next_atom_beyond_those_A": 2.99, "Voronoi_volume_A3": 17.3, "Bader_charge_e": 0.84}, "top_over_its_two_ends_eV": {"r²SCAN": [1.59, 1.59]}, "top_over_the_lowest_form_eV": {"r²SCAN": 1.61}}, {"hop": 2, "between_forms": ["C", "D"], "atoms_that_move_A": [["Ru", 2.67]], "Ru_at_the_top": {"neighbours_A": {"Ru": [2.39, 2.44, 2.44, 2.54, 2.8, 2.81, 2.84, 2.84]}, "next_atom_beyond_those_A": 3.45, "Voronoi_volume_A3": 16.7, "Bader_charge_e": 0.08}, "top_over_its_two_ends_eV": {"r²SCAN": [2.31, 2.27]}, "top_over_the_lowest_form_eV": {"r²SCAN": 2.34}}, {"hop": 3, "between_forms": ["E", "B"], "atoms_that_move_A": [["Ru", 2.58]], "Ru_at_the_top": {"neighbours_A": {"Ru": [2.45, 2.45, 2.45, 2.45]}, "next_atom_beyond_those_A": 2.94, "Voronoi_volume_A3": 17.2, "Bader_charge_e": 0.08}, "top_over_its_two_ends_eV": {"r²SCAN": [2.3, 2.37]}, "top_over_the_lowest_form_eV": {"r²SCAN": 2.37}}, {"hop": 4, "between_forms": ["E", "D"], "atoms_that_move_A": [["Ru", 2.68]], "Ru_at_the_top": {"neighbours_A": {"Ru": [2.39, 2.44, 2.44, 2.55, 2.79, 2.81, 2.81, 2.82]}, "next_atom_beyond_those_A": 3.47, "Voronoi_volume_A3": 16.7, "Bader_charge_e": 0.09}, "top_over_its_two_ends_eV": {"r²SCAN": [2.37, 2.38]}, "top_over_the_lowest_form_eV": {"r²SCAN": 2.45}}], "lowest_route_in_any_direction": {"hops_in_a_repeat": 14, "repeat_A": 4.26, "highest_hop": 4, "migration_barrier_eV": {"r²SCAN": 2.45, "PBEsol": 2.52, "RPBE": 2.25}}}, {"defect": "Mo as an interstitial, or on a site beside an interstitial Ru atom", "not_calculated": "The learned potential put this defect's forms, and any routes that it found, over 1 eV above another's."}], "at_the_boundary": [{"defect": "Mo on a site", "searched": {"PET-MAD": {"starts": 36, "forms": 20}, "r²SCAN": {"forms": 1}}, "forms": [{"form": "A", "Mo": {"height_A": 0.56, "neighbours_A": {"Ru": [2.46, 2.54, 2.64, 2.68, 2.7, 2.72, 2.84, 2.9, 2.93, 3.04]}, "next_atom_beyond_those_A": 3.24, "Voronoi_volume_A3": 15.9, "from_the_nearest_Ru_site_A": 0.05, "Bader_charge_e": 0.87}, "over_the_lowest_form_eV": {"r²SCAN": 0.0}}], "lowest_form_over_the_lowest_state_of_Mo_here_eV": {"r²SCAN": 0.0, "PBEsol": 0.0, "RPBE": 0.0}}, {"defect": "Mo in place of Ru, with one Ru vacancy", "searched": {"PET-MAD": {"starts": 292, "forms": 280, "paths": 547}, "r²SCAN": {"forms": 42, "paths": 27, "further_tops_looked_at": 14}}, "forms": [{"form": "A", "Mo": {"height_A": 0.58, "neighbours_A": {"Ru": [2.66, 2.68, 2.68, 2.7, 2.71, 2.77, 2.82, 2.83, 2.9, 2.91]}, "next_atom_beyond_those_A": 3.33, "Voronoi_volume_A3": 17.3, "from_the_nearest_Ru_site_A": 0.38, "Bader_charge_e": 0.81}, "emptiest_Ru_site_before_it_was_emptied": {"height_A": 1.34, "neighbours_A": {"Ru": [2.33, 2.57, 2.59, 2.59, 2.59, 2.6, 2.64, 2.67, 2.72, 2.83]}, "next_atom_beyond_those_A": 3.66, "Voronoi_volume_A3": 13.8}, "nearest_atom_to_that_site_now_A": 1.97, "Mo_to_that_A": 1.97, "over_the_lowest_form_eV": {"r²SCAN": 0.0}}, {"form": "B", "Mo": {"height_A": 0.55, "neighbours_A": {"Ru": [2.47, 2.58, 2.63, 2.66, 2.68, 2.74, 2.82, 2.84, 2.89, 2.89]}, "next_atom_beyond_those_A": 3.24, "Voronoi_volume_A3": 15.6, "from_the_nearest_Ru_site_A": 0.06, "Bader_charge_e": 0.85}, "emptiest_Ru_site_before_it_was_emptied": {"height_A": 1.34, "neighbours_A": {"Ru": [2.33, 2.57, 2.59, 2.59, 2.59, 2.6, 2.64, 2.67, 2.72, 2.83]}, "next_atom_beyond_those_A": 3.66, "Voronoi_volume_A3": 13.8}, "nearest_atom_to_that_site_now_A": 2.07, "Mo_to_that_A": 3.66, "over_the_lowest_form_eV": {"r²SCAN": 0.04}}, {"form": "C", "Mo": {"height_A": 2.0, "neighbours_A": {"Ru": [2.52, 2.63, 2.67, 2.75, 2.75, 2.76, 2.76, 2.8, 2.87, 2.88, 2.91]}, "next_atom_beyond_those_A": 3.3, "Voronoi_volume_A3": 15.7, "from_the_nearest_Ru_site_A": 0.22, "Bader_charge_e": 0.84}, "emptiest_Ru_site_before_it_was_emptied": {"height_A": 1.34, "neighbours_A": {"Ru": [2.33, 2.57, 2.59, 2.59, 2.59, 2.6, 2.64, 2.67, 2.72, 2.83]}, "next_atom_beyond_those_A": 3.66, "Voronoi_volume_A3": 13.8}, "nearest_atom_to_that_site_now_A": 2.09, "Mo_to_that_A": 2.46, "over_the_lowest_form_eV": {"r²SCAN": 0.07}}, {"form": "D", "Mo": {"height_A": 1.48, "neighbours_A": {"Ru": [2.63, 2.67, 2.68, 2.68, 2.69, 2.73, 2.76, 2.82, 2.84, 2.86]}, "next_atom_beyond_those_A": 3.52, "Voronoi_volume_A3": 16.4, "from_the_nearest_Ru_site_A": 0.12, "Bader_charge_e": 0.81}, "emptiest_Ru_site_before_it_was_emptied": {"height_A": 0.91, "neighbours_A": {"Ru": [2.33, 2.6, 2.62, 2.63, 2.65, 2.65, 2.66, 2.7, 2.71, 2.79]}, "next_atom_beyond_those_A": 3.33, "Voronoi_volume_A3": 14.2}, "nearest_atom_to_that_site_now_A": 2.09, "Mo_to_that_A": 2.66, "over_the_lowest_form_eV": {"r²SCAN": 0.23}}, {"form": "E", "Mo": {"height_A": 1.27, "neighbours_A": {"Ru": [2.33, 2.57, 2.57, 2.62, 2.67, 2.72, 2.74, 2.78, 2.8]}, "next_atom_beyond_those_A": 3.51, "Voronoi_volume_A3": 15.8, "from_the_nearest_Ru_site_A": 0.14, "Bader_charge_e": 0.82}, "emptiest_Ru_site_before_it_was_emptied": {"height_A": 0.57, "neighbours_A": {"Ru": [2.47, 2.59, 2.6, 2.6, 2.64, 2.66, 2.71, 2.72, 2.72, 2.79]}, "next_atom_beyond_those_A": 3.33, "Voronoi_volume_A3": 14.7}, "nearest_atom_to_that_site_now_A": 2.33, "Mo_to_that_A": 2.45, "over_the_lowest_form_eV": {"r²SCAN": 0.66}}, {"form": "F", "Mo": {"height_A": 1.31, "neighbours_A": {"Ru": [2.34, 2.57, 2.6, 2.62, 2.62, 2.63, 2.64, 2.66, 2.67, 2.87]}, "next_atom_beyond_those_A": 3.63, "Voronoi_volume_A3": 13.9, "from_the_nearest_Ru_site_A": 0.07, "Bader_charge_e": 0.83}, "emptiest_Ru_site_before_it_was_emptied": {"height_A": 1.69, "neighbours_A": {"Ru": [2.47, 2.57, 2.58, 2.6, 2.6, 2.6, 2.61, 2.65, 2.67, 2.7, 2.91]}, "next_atom_beyond_those_A": 3.65, "Voronoi_volume_A3": 13.3}, "nearest_atom_to_that_site_now_A": 2.23, "Mo_to_that_A": 3.78, "over_the_lowest_form_eV": {"r²SCAN": 0.79}}, {"form": "G", "Mo": {"height_A": 1.37, "neighbours_A": {"Ru": [2.61, 2.66, 2.69, 2.73, 2.75, 2.75, 2.75, 2.76, 2.98, 3.05]}, "next_atom_beyond_those_A": 3.45, "Voronoi_volume_A3": 17.3, "from_the_nearest_Ru_site_A": 0.26, "Bader_charge_e": 0.8}, "emptiest_Ru_site_before_it_was_emptied": {"height_A": 0.57, "neighbours_A": {"Ru": [2.43, 2.56, 2.63, 2.65, 2.65, 2.68, 2.83, 2.87, 2.91, 3.02]}, "next_atom_beyond_those_A": 3.28, "Voronoi_volume_A3": 15.6}, "nearest_atom_to_that_site_now_A": 2.37, "Mo_to_that_A": 2.52, "over_the_lowest_form_eV": {"r²SCAN": 0.89}}, {"form": "H", "Mo": {"height_A": 0.98, "neighbours_A": {"Ru": [2.36, 2.54, 2.62, 2.64, 2.65, 2.68, 2.74, 2.8, 2.83]}, "next_atom_beyond_those_A": 3.22, "Voronoi_volume_A3": 15.8, "from_the_nearest_Ru_site_A": 0.15, "Bader_charge_e": 0.81}, "emptiest_Ru_site_before_it_was_emptied": {"height_A": 1.59, "neighbours_A": {"Ru": [2.63, 2.65, 2.65, 2.65, 2.68, 2.7, 2.71, 2.72, 2.77, 2.81, 2.87]}, "next_atom_beyond_those_A": 3.67, "Voronoi_volume_A3": 15.1}, "nearest_atom_to_that_site_now_A": 2.6, "Mo_to_that_A": 2.6, "over_the_lowest_form_eV": {"r²SCAN": 1.27}}, {"form": "I", "Mo": {"height_A": 1.29, "neighbours_A": {"Ru": [2.58, 2.61, 2.62, 2.68, 2.73, 2.77, 2.78, 2.8, 3.02, 3.08]}, "next_atom_beyond_those_A": 3.33, "Voronoi_volume_A3": 16.1, "from_the_nearest_Ru_site_A": 0.34, "Bader_charge_e": 0.76}, "emptiest_Ru_site_before_it_was_emptied": {"height_A": 0.57, "neighbours_A": {"Ru": [2.43, 2.56, 2.63, 2.65, 2.65, 2.68, 2.83, 2.87, 2.91, 3.02]}, "next_atom_beyond_those_A": 3.28, "Voronoi_volume_A3": 15.6}, "nearest_atom_to_that_site_now_A": 1.57, "Mo_to_that_A": 2.57, "host_atoms_well_off_their_sites": 1, "over_the_lowest_form_eV": {"r²SCAN": 1.85}}], "lowest_form_over_the_lowest_state_of_Mo_here_eV": {"r²SCAN": 1.35, "PBEsol": 1.39, "RPBE": 1.24}, "main_hops": [{"hop": 1, "between_forms": ["one that isn't listed", "one that isn't listed"], "atoms_that_move_A": [["Ru", 2.52]], "Ru_at_the_top": {"height_A": 1.05, "neighbours_A": {"Mo": [2.44], "Ru": [2.52, 2.52, 2.65, 2.67, 2.73]}, "next_atom_beyond_those_A": 3.03, "Voronoi_volume_A3": 17.6, "Bader_charge_e": -0.07}, "top_over_the_lowest_form_eV": {"r²SCAN": 1.89}}, {"hop": 2, "between_forms": ["D", "H"], "atoms_that_move_A": [["Mo", 2.61]], "Mo_at_the_top": {"height_A": 0.92, "neighbours_A": {"Ru": [2.38, 2.39, 2.52, 2.59, 2.69, 2.89]}, "next_atom_beyond_those_A": 3.14, "Voronoi_volume_A3": 17.7, "Bader_charge_e": 0.82}, "top_over_its_two_ends_eV": {"r²SCAN": [1.66, 0.62]}, "top_over_the_lowest_form_eV": {"r²SCAN": 1.89}}, {"hop": 3, "between_forms": ["one that isn't listed", "one that isn't listed"], "atoms_that_move_A": [["Ru", 2.67]], "Ru_at_the_top": {"height_A": 0.02, "neighbours_A": {"Ru": [2.44, 2.56, 2.58, 2.68, 2.87, 3.03, 3.06], "Mo": [2.77]}, "next_atom_beyond_those_A": 3.15, "Voronoi_volume_A3": 18.1, "Bader_charge_e": -0.02, "moment_muB": 0.53}, "top_over_the_lowest_form_eV": {"r²SCAN": 1.91}}, {"hop": 4, "between_forms": ["E", "F"], "atoms_that_move_A": [["Ru", 2.09]], "Ru_at_the_top": {"height_A": 0.64, "neighbours_A": {"Ru": [2.53, 2.55, 2.65, 2.68, 2.76, 2.86, 3.15], "Mo": [2.89]}, "next_atom_beyond_those_A": 3.23, "Voronoi_volume_A3": 17.8, "Bader_charge_e": -0.0, "moment_muB": 0.89}, "top_over_its_two_ends_eV": {"r²SCAN": [1.28, 1.15]}, "top_over_the_lowest_form_eV": {"r²SCAN": 1.94}}, {"hop": 5, "between_forms": ["one that isn't listed", "one that isn't listed"], "atoms_that_move_A": [["Ru", 2.41]], "Ru_at_the_top": {"height_A": 0.18, "neighbours_A": {"Ru": [2.43, 2.68, 2.75, 2.93, 3.03, 3.08, 3.09, 3.14, 3.17], "Mo": [2.51]}, "next_atom_beyond_those_A": 3.52, "Voronoi_volume_A3": 18.7, "Bader_charge_e": -0.05}, "top_over_the_lowest_form_eV": {"r²SCAN": 1.94}}, {"hop": 6, "between_forms": ["I", "G"], "atoms_that_move_A": [["Ru", 1.49]], "Ru_at_the_top": {"height_A": 1.4, "neighbours_A": {"Ru": [2.57, 2.64, 2.64, 2.72, 2.81, 2.88, 2.95], "Mo": [2.6]}, "next_atom_beyond_those_A": 3.25, "Voronoi_volume_A3": 17.6, "Bader_charge_e": -0.07, "moment_muB": 0.77}, "top_over_its_two_ends_eV": {"r²SCAN": [0.13, 1.09]}, "top_over_the_lowest_form_eV": {"r²SCAN": 1.98}}], "lowest_route_along_[-12-1-3]": {"hops_in_a_repeat": 18, "repeat_A": {"[-12-1-3]": 5.05, "normal to [-12-1-3]": 0.0}, "highest_hop": 4, "migration_barrier_eV": {"r²SCAN": 1.94, "PBEsol": 2.03, "RPBE": 1.79}}, "lowest_route_along_the_normal_to_[-12-1-3]": {"hops_in_a_repeat": 28, "repeat_A": {"[-12-1-3]": 1.43, "normal to [-12-1-3]": 6.17}, "highest_hop": 6, "migration_barrier_eV": {"r²SCAN": 1.98, "PBEsol": 2.15, "RPBE": 1.88}}}, {"defect": "Mo as an interstitial, or on a site beside an interstitial Ru atom", "searched": {"PET-MAD": {"starts": 255, "forms": 110, "paths": 1261}, "r²SCAN": {"forms": 23, "paths": 15, "further_tops_looked_at": 9}}, "forms": [{"form": "A", "Mo": {"height_A": 0.56, "neighbours_A": {"Ru": [2.49, 2.55, 2.64, 2.69, 2.7, 2.72, 2.87, 2.87, 2.89, 3.07]}, "next_atom_beyond_those_A": 3.25, "Voronoi_volume_A3": 16.0, "from_the_nearest_Ru_site_A": 0.07, "Bader_charge_e": 0.87}, "Ru_atom_farthest_off_a_site": {"height_A": 0.46, "neighbours_A": {"Ru": [2.3, 2.36, 2.37, 2.46, 2.48, 2.5, 2.66, 2.8, 2.83]}, "next_atom_beyond_those_A": 3.25, "Voronoi_volume_A3": 12.8, "from_the_nearest_Ru_site_A": 1.95}, "Mo_to_that_A": 5.19, "host_atoms_well_off_their_sites": 1, "over_the_lowest_form_eV": {"r²SCAN": 0.0}}, {"form": "B", "Mo": {"height_A": 0.51, "neighbours_A": {"Ru": [2.45, 2.54, 2.59, 2.67, 2.71, 2.78, 2.92, 2.98, 3.0, 3.04, 3.18]}, "next_atom_beyond_those_A": 3.57, "Voronoi_volume_A3": 16.2, "from_the_nearest_Ru_site_A": 0.15, "Bader_charge_e": 0.87}, "Ru_atom_farthest_off_a_site": {"height_A": 0.46, "neighbours_A": {"Ru": [2.3, 2.36, 2.37, 2.47, 2.5, 2.51, 2.66, 2.8, 2.82]}, "next_atom_beyond_those_A": 3.25, "Voronoi_volume_A3": 12.9, "from_the_nearest_Ru_site_A": 1.94}, "Mo_to_that_A": 4.6, "host_atoms_well_off_their_sites": 1, "over_the_lowest_form_eV": {"r²SCAN": 0.04}}, {"form": "C", "Mo": {"height_A": 0.24, "neighbours_A": {"Ru": [2.55, 2.61, 2.63, 2.79, 2.81, 2.81, 2.84, 2.85, 2.85, 2.9, 2.93, 2.95, 3.21]}, "next_atom_beyond_those_A": 3.68, "Voronoi_volume_A3": 15.3, "from_the_nearest_Ru_site_A": 0.03, "Bader_charge_e": 0.81}, "Ru_atom_farthest_off_a_site": {"height_A": 0.46, "neighbours_A": {"Ru": [2.3, 2.36, 2.37, 2.46, 2.49, 2.51, 2.66, 2.82, 2.82]}, "next_atom_beyond_those_A": 3.21, "Voronoi_volume_A3": 12.9, "from_the_nearest_Ru_site_A": 1.95}, "Mo_to_that_A": 3.21, "host_atoms_well_off_their_sites": 1, "over_the_lowest_form_eV": {"r²SCAN": 0.06}}, {"form": "D", "Mo": {"height_A": 0.93, "neighbours_A": {"Ru": [2.36, 2.38, 2.46, 2.54, 2.62, 2.81, 2.89, 2.91]}, "next_atom_beyond_those_A": 3.0, "Voronoi_volume_A3": 14.5, "from_the_nearest_Ru_site_A": 0.66, "Bader_charge_e": 0.85}, "Ru_atom_farthest_off_a_site": {"height_A": 0.18, "neighbours_A": {"Ru": [2.33, 2.44, 2.47, 2.5, 2.51, 2.59, 2.6, 2.74, 2.79]}, "next_atom_beyond_those_A": 3.38, "Voronoi_volume_A3": 13.6, "from_the_nearest_Ru_site_A": 1.6}, "Mo_to_that_A": 4.88, "host_atoms_well_off_their_sites": 2, "over_the_lowest_form_eV": {"r²SCAN": 0.19}}, {"form": "E", "Mo": {"height_A": 0.44, "neighbours_A": {"Ru": [2.31, 2.34, 2.38, 2.49, 2.52, 2.55, 2.72, 2.82, 2.88]}, "next_atom_beyond_those_A": 3.18, "Voronoi_volume_A3": 13.1, "from_the_nearest_Ru_site_A": 1.92, "Bader_charge_e": 0.81}, "over_the_lowest_form_eV": {"r²SCAN": 0.22}}, {"form": "F", "Mo": {"height_A": 0.95, "neighbours_A": {"Ru": [2.39, 2.5, 2.51, 2.58, 2.66, 2.68, 2.7, 2.78, 2.79, 2.88]}, "next_atom_beyond_those_A": 3.18, "Voronoi_volume_A3": 14.2, "from_the_nearest_Ru_site_A": 0.25, "Bader_charge_e": 0.83}, "Ru_atom_farthest_off_a_site": {"height_A": 0.46, "neighbours_A": {"Ru": [2.3, 2.34, 2.4, 2.48, 2.49, 2.54, 2.66, 2.8, 2.86]}, "next_atom_beyond_those_A": 3.17, "Voronoi_volume_A3": 13.0, "from_the_nearest_Ru_site_A": 1.91}, "Mo_to_that_A": 4.46, "host_atoms_well_off_their_sites": 1, "over_the_lowest_form_eV": {"r²SCAN": 0.22}}, {"form": "G", "Mo": {"height_A": 1.74, "neighbours_A": {"Ru": [2.36, 2.49, 2.58, 2.61, 2.69, 2.71, 2.84, 2.84, 2.95, 2.95, 3.03]}, "next_atom_beyond_those_A": 3.39, "Voronoi_volume_A3": 14.8, "from_the_nearest_Ru_site_A": 0.37, "Bader_charge_e": 0.83}, "Ru_atom_farthest_off_a_site": {"height_A": 0.23, "neighbours_A": {"Mo": [2.36], "Ru": [2.42, 2.49, 2.5, 2.51, 2.52, 2.67, 2.81, 2.88]}, "next_atom_beyond_those_A": 3.27, "Voronoi_volume_A3": 13.8, "from_the_nearest_Ru_site_A": 1.59}, "Mo_to_that_A": 2.36, "host_atoms_well_off_their_sites": 2, "over_the_lowest_form_eV": {"r²SCAN": 0.29}}, {"form": "H", "Mo": {"height_A": 0.91, "neighbours_A": {"Ru": [2.39, 2.65, 2.65, 2.65, 2.67, 2.68, 2.71, 2.77, 2.84, 2.92, 2.97, 2.98]}, "next_atom_beyond_those_A": 3.67, "Voronoi_volume_A3": 14.5, "from_the_nearest_Ru_site_A": 0.17, "Bader_charge_e": 0.85}, "Ru_atom_farthest_off_a_site": {"height_A": 0.1, "neighbours_A": {"Ru": [2.35, 2.35, 2.39, 2.66, 2.68, 2.75, 2.77, 2.8, 2.83], "Mo": [2.97]}, "next_atom_beyond_those_A": 3.34, "Voronoi_volume_A3": 14.3, "from_the_nearest_Ru_site_A": 1.34}, "Mo_to_that_A": 2.97, "host_atoms_well_off_their_sites": 2, "over_the_lowest_form_eV": {"r²SCAN": 0.75}}], "lowest_form_over_the_lowest_state_of_Mo_here_eV": {"r²SCAN": 1.72, "PBEsol": 1.7, "RPBE": 1.55}, "main_hops": [{"hop": 1, "between_forms": ["D", "E"], "atoms_that_move_A": [["Ru", 1.71], ["Mo", 1.68], ["Ru", 1.49]], "Mo_at_the_top": {"height_A": 0.6, "neighbours_A": {"Ru": [2.29, 2.31, 2.57, 2.64, 2.65, 2.69, 2.71, 2.77, 2.91]}, "next_atom_beyond_those_A": 3.25, "Voronoi_volume_A3": 14.2, "Bader_charge_e": 0.8}, "top": "A saddle that converged only to 0.25 eV/Å.", "top_over_its_two_ends_eV": {"r²SCAN": [0.61, 0.58]}, "top_over_the_lowest_form_eV": {"r²SCAN": 0.8}}, {"hop": 2, "between_forms": ["E", "G"], "atoms_that_move_A": [["Mo", 2.51], ["Ru", 2.11], ["Ru", 1.08], ["Ru", 0.89]], "Mo_at_the_top": {"height_A": 0.75, "neighbours_A": {"Ru": [2.28, 2.4, 2.42, 2.42, 2.54, 2.7, 2.72, 2.76, 2.77]}, "next_atom_beyond_those_A": 3.13, "Voronoi_volume_A3": 13.3, "Bader_charge_e": 0.8}, "top_over_its_two_ends_eV": {"r²SCAN": [1.12, 1.05]}, "top_over_the_lowest_form_eV": {"r²SCAN": 1.34}}, {"hop": 3, "between_forms": ["H", "F"], "atoms_that_move_A": [["Ru", 2.47], ["Ru", 1.65], ["Ru", 1.37]], "Ru_at_the_top": {"height_A": 0.41, "neighbours_A": {"Ru": [2.22, 2.37, 2.39, 2.4, 2.51, 2.62, 2.83]}, "next_atom_beyond_those_A": 2.87, "Voronoi_volume_A3": 13.5, "Bader_charge_e": -0.02}, "top_over_its_two_ends_eV": {"r²SCAN": [0.79, 1.32]}, "top_over_the_lowest_form_eV": {"r²SCAN": 1.54}}], "lowest_route_along_[-12-1-3]": {"hops_in_a_repeat": 8, "repeat_A": {"[-12-1-3]": 5.05, "normal to [-12-1-3]": 0.0}, "highest_hop": 2, "migration_barrier_eV": {"r²SCAN": 1.34, "PBEsol": 1.43, "RPBE": 1.24}}, "lowest_route_along_the_normal_to_[-12-1-3]": {"hops_in_a_repeat": 13, "repeat_A": {"[-12-1-3]": 1.43, "normal to [-12-1-3]": 6.17}, "highest_hop": 3, "migration_barrier_eV": {"r²SCAN": 1.54, "PBEsol": 1.67, "RPBE": 1.46}}}], "result": {"in the perfect crystal": {"carried_in_r²SCAN_by": "Mo in place of Ru, with one Ru vacancy", "activation_energy_eV": {"r²SCAN": 5.26, "PBEsol": 5.55, "RPBE": 4.9}}, "along [-12-1-3]": {"carried_in_r²SCAN_by": "Mo as an interstitial, or on a site beside an interstitial Ru atom", "activation_energy_eV": {"r²SCAN": 3.06, "PBEsol": 3.13, "RPBE": 2.79}}, "along the normal to [-12-1-3]": {"carried_in_r²SCAN_by": "Mo as an interstitial, or on a site beside an interstitial Ru atom", "activation_energy_eV": {"r²SCAN": 3.26, "PBEsol": 3.38, "RPBE": 3.01}}, "segregation_energy_eV_negative_if_bound": {"r²SCAN": -0.32, "PBEsol": -0.33, "RPBE": -0.27}, "easiest_top_over_the_lowest_state_in_the_perfect_crystal_eV": {"r²SCAN": 2.73, "PBEsol": 2.8, "RPBE": 2.52}, "easiest_direction_less_the_perfect_crystal_eV": {"r²SCAN": -2.2, "PBEsol": -2.42, "RPBE": -2.11}, "agreement": "The methods agree on the sign. In r²SCAN, PBEsol and RPBE the activation energy is lower along the boundary. They span 0.31 eV, or 13% of the largest.", "with_the_segregation_energy_counted": {"about": "That difference plus the segregation energy is the change in the activation energy of the flux of Mo, while it's dilute and in equilibrium with the perfect crystal. A strongly bound one soon fills its sites, and then gains less.", "easiest_direction_less_the_perfect_crystal_eV": {"r²SCAN": -2.53, "PBEsol": -2.75, "RPBE": -2.38}, "agreement": "The methods agree on the sign. In r²SCAN, PBEsol and RPBE that flux has a lower activation energy along the boundary. They span 0.37 eV, or 13% of the largest."}, "log10_rates": {"about": "The common logarithm of (kT/h) exp(−E/kT), per second, with that activation energy as E. The prefactor is assumed, and entropies and correlation are left out, so it may be off by a few powers of ten.", "at_100_C": {"easiest direction": {"r²SCAN": -28.4, "PBEsol": -29.4, "RPBE": -24.8, "spread": 4.6}, "perfect crystal": {"r²SCAN": -58.2, "PBEsol": -62.1, "RPBE": -53.3, "spread": 8.8}}, "at_400_C": {"easiest direction": {"r²SCAN": -9.8, "PBEsol": -10.3, "RPBE": -7.7, "spread": 2.6}, "perfect crystal": {"r²SCAN": -26.2, "PBEsol": -28.4, "RPBE": -23.5, "spread": 4.9}}}}, "structures": {"of": "Mo as an interstitial, or on a site beside an interstitial Ru atom, at the boundary, relaxed in r²SCAN", "cell_A": [[8.6692, 6.1701, 0.0], [-6.474, 6.1701, 0.0], [0.0, 0.0, 24.8674]], "boundary_at_z_A": 12.43, "symbols": "Ru Ru Ru Ru Ru Ru Ru Ru Ru Ru Ru Ru Ru Ru Ru Ru Ru Ru Ru Ru Ru Ru Ru Ru Ru Ru Ru Ru Ru Ru Ru Ru Ru Ru Ru Ru Ru Ru Ru Ru Ru Ru Ru Ru Ru Ru Ru Ru Ru Ru Ru Ru Ru Ru Ru Ru Ru Ru Ru Ru Ru Ru Ru Ru Ru Ru Ru Ru Ru Ru Ru Ru Ru Ru Ru Ru Ru Ru Ru Ru Ru Ru Ru Ru Ru Ru Ru Ru Ru Ru Ru Ru Ru Ru Ru Ru Ru Ru Ru Ru Ru Ru Ru Ru Ru Ru Ru Ru Ru Ru Ru Ru Ru Ru Ru Ru Ru Ru Ru Ru Ru Ru Ru Ru Ru Ru Ru Ru Ru Ru Ru Ru Ru Ru Ru Ru Ru Ru Ru Ru Ru Ru Ru Ru Ru Ru Ru Ru Ru Ru Ru Ru Ru Ru Ru Ru Ru Ru Ru Ru Ru Ru Ru Ru Ru Ru Ru Ru Mo", "lowest_form_A": [[4.06, 0.1, 0.57], [3.13, 2.56, 0.91], [-0.53, 4.72, 1.59], [0.55, 2.3, 1.69], [1.62, 5.29, 23.46], [2.69, 2.96, 23.52], [0.23, 3.25, 24.3], [1.37, 0.72, 24.65], [2.63, 6.27, 0.57], [1.7, 8.73, 0.91], [-1.96, 10.88, 1.59], [-0.88, 8.47, 1.69], [0.19, 11.46, 23.46], [1.26, 9.12, 23.52], [-1.19, 9.42, 24.3], [-0.06, 6.89, 24.65], [7.68, 6.27, 0.57], [6.75, 8.73, 0.91], [3.09, 10.88, 1.59], [4.17, 8.47, 1.69], [5.24, 11.46, 23.46], [6.31, 9.12, 23.52], [3.86, 9.42, 24.3], [4.99, 6.89, 24.65], [2.04, 4.41, 2.39], [2.36, 0.62, 2.5], [4.89, 0.35, 3.24], [3.81, 2.75, 3.46], [1.29, 2.45, 4.14], [0.2, 4.86, 4.23], [2.73, 4.57, 4.97], [3.08, 0.79, 5.11], [0.56, 0.5, 5.83], [-0.51, 2.92, 6.0], [2.02, 2.61, 6.71], [0.94, 5.02, 6.84], [3.48, 4.73, 7.59], [3.83, 0.96, 7.72], [1.3, 0.67, 8.44], [0.22, 3.08, 8.57], [2.78, 2.78, 9.26], [1.67, 5.12, 9.44], [-0.89, 4.88, 10.21], [4.55, 1.1, 10.33], [2.03, 0.87, 10.98], [0.97, 3.22, 11.06], [3.43, 2.93, 11.86], [2.25, 5.44, 12.16], [0.28, 7.92, 12.89], [0.56, 3.5, 13.37], [4.18, 1.46, 14.02], [3.02, 3.87, 14.15], [1.59, 1.75, 14.91], [1.23, 5.53, 14.97], [-1.29, 5.81, 15.72], [-0.21, 3.41, 15.93], [2.3, 3.73, 16.63], [3.42, 1.32, 16.74], [0.9, 1.6, 17.46], [0.52, 5.38, 17.61], [3.06, 5.67, 18.33], [4.12, 3.26, 18.51], [1.6, 3.56, 19.2], [2.69, 1.14, 19.34], [0.17, 1.43, 20.09], [-0.21, 5.2, 20.22], [2.33, 5.49, 20.94], [3.41, 3.08, 21.06], [0.87, 3.38, 21.74], [2.0, 1.0, 21.99], [4.54, 1.28, 22.72], [-0.89, 5.06, 22.82], [0.61, 10.58, 2.39], [0.94, 6.79, 2.5], [3.47, 6.52, 3.24], [2.38, 8.92, 3.46], [-0.14, 8.62, 4.14], [-1.23, 11.03, 4.24], [1.3, 10.74, 4.97], [1.66, 6.96, 5.11], [-0.86, 6.67, 5.82], [-1.94, 9.09, 5.99], [0.59, 8.78, 6.7], [-0.48, 11.2, 6.85], [2.05, 10.92, 7.58], [2.41, 7.13, 7.71], [-0.15, 6.83, 8.38], [-1.2, 9.25, 8.57], [1.36, 8.97, 9.23], [0.22, 11.36, 9.48], [-2.31, 11.06, 10.24], [3.16, 7.26, 10.28], [0.67, 6.97, 10.77], [-0.46, 9.4, 11.02], [2.11, 9.13, 11.77], [0.8, 11.59, 12.17], [-1.9, 12.34, 12.98], [-1.04, 9.94, 13.44], [2.64, 7.64, 14.09], [1.61, 10.06, 14.12], [0.14, 7.98, 15.19], [-0.2, 11.76, 14.98], [-2.75, 12.01, 15.73], [-1.66, 9.61, 15.98], [0.89, 9.9, 16.65], [2.0, 7.48, 16.8], [-0.57, 7.78, 17.58], [-0.9, 11.56, 17.61], [1.63, 11.85, 18.34], [2.71, 9.43, 18.49], [0.18, 9.74, 19.21], [1.27, 7.31, 19.37], [-1.26, 7.59, 20.12], [-1.63, 11.38, 20.22], [0.91, 11.67, 20.94], [2.0, 9.25, 21.05], [-0.56, 9.54, 21.74], [0.58, 7.16, 22.0], [3.12, 7.45, 22.71], [-2.32, 11.24, 22.81], [5.66, 10.58, 2.39], [5.98, 6.79, 2.5], [8.52, 6.52, 3.24], [7.43, 8.92, 3.46], [4.91, 8.62, 4.14], [3.82, 11.03, 4.24], [6.35, 10.74, 4.97], [6.71, 6.96, 5.12], [4.18, 6.67, 5.83], [3.11, 9.09, 5.99], [5.64, 8.78, 6.7], [4.56, 11.2, 6.85], [7.09, 10.91, 7.58], [7.46, 7.14, 7.72], [4.93, 6.84, 8.43], [3.85, 9.26, 8.56], [6.4, 8.96, 9.24], [5.27, 11.34, 9.47], [2.72, 11.09, 10.19], [8.17, 7.28, 10.33], [5.65, 7.07, 11.0], [4.62, 9.4, 11.04], [7.06, 9.08, 11.85], [8.12, 11.87, 12.81], [5.77, 11.54, 12.16], [4.09, 9.78, 13.35], [7.74, 7.62, 14.09], [6.66, 10.03, 14.12], [5.18, 7.95, 14.88], [4.87, 11.72, 14.98], [2.32, 11.98, 15.74], [3.41, 9.6, 15.92], [5.94, 9.88, 16.62], [7.03, 7.49, 16.73], [4.51, 7.79, 17.46], [4.15, 11.55, 17.6], [6.67, 11.83, 18.32], [7.76, 9.42, 18.48], [5.23, 9.73, 19.19], [6.31, 7.32, 19.35], [3.79, 7.6, 20.1], [3.42, 11.38, 20.22], [5.95, 11.67, 20.94], [7.04, 9.25, 21.05], [4.49, 9.55, 21.73], [5.63, 7.17, 21.99], [8.16, 7.45, 22.71], [2.73, 11.23, 22.81], [0.92, -0.08, 13.0]], "top_of_the_easiest_route_A": [[4.06, 0.1, 0.57], [3.13, 2.56, 0.91], [-0.53, 4.72, 1.59], [0.55, 2.3, 1.69], [1.62, 5.29, 23.46], [2.69, 2.96, 23.52], [0.23, 3.25, 24.3], [1.37, 0.72, 24.65], [2.63, 6.27, 0.57], [1.7, 8.73, 0.91], [-1.96, 10.88, 1.59], [-0.88, 8.47, 1.69], [0.19, 11.46, 23.46], [1.26, 9.12, 23.52], [-1.19, 9.42, 24.3], [-0.06, 6.89, 24.65], [7.68, 6.27, 0.57], [6.75, 8.73, 0.91], [3.09, 10.88, 1.59], [4.17, 8.47, 1.69], [5.24, 11.46, 23.46], [6.31, 9.12, 23.52], [3.86, 9.42, 24.3], [4.99, 6.89, 24.65], [2.03, 4.41, 2.39], [2.36, 0.62, 2.5], [4.89, 0.36, 3.25], [3.81, 2.76, 3.46], [1.28, 2.46, 4.14], [0.19, 4.87, 4.24], [2.72, 4.57, 4.97], [3.08, 0.8, 5.12], [0.56, 0.51, 5.84], [-0.52, 2.93, 6.0], [2.0, 2.62, 6.71], [0.93, 5.04, 6.85], [3.45, 4.75, 7.57], [3.82, 0.98, 7.73], [1.29, 0.68, 8.47], [0.22, 3.1, 8.57], [2.76, 2.81, 9.24], [1.64, 5.19, 9.48], [-0.87, 4.96, 10.16], [4.52, 1.13, 10.31], [2.03, 0.89, 11.03], [1.0, 3.22, 11.07], [3.46, 2.93, 11.84], [2.16, 5.41, 12.15], [-0.42, 6.14, 13.01], [0.49, 3.78, 13.37], [4.15, 1.43, 14.09], [3.06, 3.84, 14.12], [1.64, 1.74, 14.87], [1.26, 5.53, 15.02], [-1.28, 5.78, 15.74], [-0.19, 3.39, 15.92], [2.33, 3.67, 16.62], [3.44, 1.28, 16.73], [0.9, 1.6, 17.44], [0.54, 5.34, 17.59], [3.06, 5.64, 18.32], [4.14, 3.23, 18.48], [1.62, 3.54, 19.19], [2.7, 1.13, 19.34], [0.18, 1.42, 20.09], [-0.2, 5.2, 20.22], [2.33, 5.49, 20.94], [3.42, 3.07, 21.05], [0.88, 3.37, 21.73], [2.01, 0.99, 21.99], [4.54, 1.27, 22.72], [-0.89, 5.06, 22.81], [0.61, 10.58, 2.39], [0.93, 6.79, 2.5], [3.46, 6.53, 3.24], [2.38, 8.93, 3.46], [-0.14, 8.63, 4.14], [-1.23, 11.03, 4.23], [1.29, 10.75, 4.97], [1.65, 6.97, 5.11], [-0.87, 6.68, 5.83], [-1.95, 9.1, 5.99], [0.59, 8.79, 6.7], [-0.5, 11.2, 6.84], [2.04, 10.92, 7.59], [2.39, 7.15, 7.72], [-0.13, 6.86, 8.43], [-1.22, 9.27, 8.56], [1.33, 8.97, 9.25], [0.23, 11.33, 9.45], [-2.33, 11.08, 10.19], [3.09, 7.29, 10.3], [0.58, 7.08, 10.99], [-0.47, 9.41, 11.04], [2.01, 9.09, 11.85], [0.83, 11.53, 12.09], [-1.95, 11.8, 12.8], [-0.85, 9.61, 13.37], [2.68, 7.55, 14.01], [1.65, 10.01, 14.12], [0.19, 7.88, 14.92], [-0.18, 11.69, 14.94], [-2.72, 11.94, 15.72], [-1.61, 9.59, 15.94], [0.89, 9.87, 16.63], [2.0, 7.48, 16.75], [-0.53, 7.76, 17.46], [-0.89, 11.54, 17.59], [1.64, 11.82, 18.32], [2.69, 9.43, 18.52], [0.18, 9.72, 19.19], [1.27, 7.3, 19.34], [-1.25, 7.58, 20.09], [-1.63, 11.36, 20.22], [0.91, 11.66, 20.93], [1.99, 9.24, 21.06], [-0.56, 9.54, 21.74], [0.58, 7.16, 21.99], [3.11, 7.44, 22.73], [-2.32, 11.23, 22.81], [5.65, 10.58, 2.39], [5.98, 6.79, 2.5], [8.51, 6.53, 3.25], [7.43, 8.93, 3.46], [4.9, 8.63, 4.14], [3.82, 11.04, 4.24], [6.34, 10.75, 4.97], [6.7, 6.97, 5.12], [4.18, 6.68, 5.82], [3.1, 9.1, 6.0], [5.63, 8.8, 6.7], [4.55, 11.21, 6.86], [7.08, 10.93, 7.59], [7.45, 7.15, 7.71], [4.9, 6.85, 8.37], [3.83, 9.27, 8.58], [6.38, 8.98, 9.23], [5.25, 11.36, 9.51], [2.74, 11.06, 10.23], [8.16, 7.29, 10.33], [5.63, 7.03, 10.84], [4.59, 9.4, 11.08], [7.12, 9.27, 11.73], [5.92, 11.65, 12.2], [3.37, 11.93, 12.98], [4.15, 9.59, 13.44], [8.36, 7.62, 13.27], [6.67, 9.98, 14.14], [4.99, 7.98, 15.2], [4.91, 11.66, 15.0], [2.34, 12.04, 15.62], [3.35, 9.67, 16.02], [5.96, 9.86, 16.66], [7.03, 7.47, 16.78], [4.49, 7.76, 17.62], [4.15, 11.55, 17.59], [6.68, 11.83, 18.33], [7.77, 9.41, 18.49], [5.23, 9.72, 19.21], [6.34, 7.3, 19.35], [3.79, 7.58, 20.12], [3.42, 11.37, 20.22], [5.96, 11.66, 20.94], [7.04, 9.24, 21.05], [4.49, 9.54, 21.74], [5.63, 7.16, 21.99], [8.16, 7.44, 22.72], [2.73, 11.23, 22.81], [5.97, 7.54, 13.18]]}, "run_times": ["search for forms and paths on the learned potential PET-MAD, 26 runs (95 to 169 atoms): 2 to 3,788 s each on 8 vCPUs (AMD EPYC, AMD EPYC 9755, Intel Xeon).", "search for forms and paths on the learned potential PET-MAD, 3 runs (167 to 169 atoms): 47 to 9,488 s each on 16 vCPUs (AMD EPYC, AMD EPYC 9755, Intel Xeon).", "force constants on the learned potential PET-MAD, from which DFT's optimiser starts, 32 runs (167 to 169 atoms): 43 to 356 s each on 8 vCPUs (AMD EPYC, AMD EPYC 9755, Intel Xeon).", "r²SCAN relaxations of forms, paths and saddles in the DFT code, 39 runs (167 to 169 atoms): 12 to 165 s each on one H100.", "r²SCAN single point, with a search for lower electronic states, in the DFT code, 27 runs (167 to 169 atoms): 58 to 93 s each on one H100.", "PBEsol stresses of the perfect crystal, for its lattice, in the DFT code (2 atoms): 13 s on 16 vCPUs (AMD EPYC).", "PBEsol single point, with a search for lower electronic states, in the DFT code, 11 runs (167 to 169 atoms): 27 to 38 s each on one H100.", "RPBE stresses of the perfect crystal, for its lattice, in the DFT code (2 atoms): 13 s on 16 vCPUs (AMD EPYC).", "RPBE single point, with a search for lower electronic states, in the DFT code, 10 runs (167 to 169 atoms): 27 to 38 s each on one H100.", "RPBE single point, with a search for lower electronic states, in the DFT code (169 atoms): 990 s on 16 vCPUs (Intel Xeon 6975P-C).", "r²SCAN single point, with a search for lower electronic states, in the DFT code (168 atoms): 60 s on one H200.", "PBEsol single point, with a search for lower electronic states, in the DFT code (168 atoms): 29 s on one H200.", "RPBE single point, with a search for lower electronic states, in the DFT code (168 atoms): 27 s on one H200.", "r²SCAN relaxations of forms, paths and saddles in the DFT code, 18 runs (95 to 96 atoms): 211 to 2,832 s each on 8 vCPUs (AMD EPYC, Intel Xeon).", "r²SCAN single point, with a search for lower electronic states, in the DFT code, 11 runs (95 to 96 atoms): 617 to 3,116 s each on 8 vCPUs (AMD EPYC, Intel Xeon).", "PBEsol single point, with a search for lower electronic states, in the DFT code, 5 runs (95 to 96 atoms): 238 to 910 s each on 8 vCPUs (AMD EPYC, Intel Xeon).", "RPBE single point, with a search for lower electronic states, in the DFT code, 5 runs (95 to 96 atoms): 251 to 1,050 s each on 8 vCPUs (AMD EPYC, Intel Xeon)."]}